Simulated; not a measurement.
{"series": "On bare wurtzite ZnO(10-10), MF₄ hands one F to one Zn atom, while the rest of it bonds to an O atom", "what_changes": "the central atom M", "about": "These values are gathered from the members' own records, and the series may have further members that aren't given here. A pair of members is compared in the methods that have both. The methods disagree on it if two put it in opposite orders, each by more than any stated margin, and it's otherwise too close to tell if one is within that margin. Signs are counted likewise. A percentage is null where the mean size is within the margin. Agreement between methods doesn't show that they're right.", "quantities": [{"quantity": "the barrier from the lowest earlier minimum on the surface to the saddle, in eV", "methods_and_checks": ["A model of a step in thermal atomic layer etching. Materials and reagents are varied systematically, so this pair needn't be a known or workable etch. A star marks what is bound to the surface. Each gas is the one written molecule, though some would condense or form dimers, as those of Al and Ga do strongly. Plane-wave PAW DFT on slabs in the DFT code, with no zero-point terms. A learned potential proposed the structures, r²SCAN+rVV10 converged them, and any other method is a single point on those. This sort of step hasn't been checked against measurements on surfaces. RPBE has no dispersion term, so can put a state that dispersion binds, as it does a large adsorbed molecule, far too high. The methods' agreement is therefore also counted without it. A search with twice the effort and another seed led DFT to a highest saddle or a product over 0.1 eV lower in 8 of 28 repeated cases (by up to 1.19 eV), and to another sort of outcome in 3. On bare oxides alone, it found a lower one in 4 of 7. Products in which the halogen has also taken the site of one of the surface's O weren't sought, so the series leave out the few that turned up. "], "members": [{"member": "C", "note": "O* + CF₄ → O–CF₃* + F*. C goes to a bridging O of the same Zn atom.", "r²SCAN+rVV10": 2.16, "HSE06-D3(BJ)": 2.52, "rev-vdW-DF2": 2.03, "RPBE": 2.32, "ωB97M-V": 2.46}, {"member": "Ge", "note": "O* + GeF₄ → O–GeF₃* + F*. Ge goes to a bridging O that isn't bonded to that Zn atom. The Ge–O bond is already made at the path's start, so its saddle is only a later part's, and an earlier one may lie higher. Its own record lists a doubt.", "r²SCAN+rVV10": 0.75, "HSE06-D3(BJ)": 0.88, "rev-vdW-DF2": 0.69, "RPBE": 0.73, "ωB97M-V": 0.73}, {"member": "S", "note": "O* + SF₄ → O–SF₃* + F*. S goes to a bridging O that isn't bonded to that Zn atom. The S–O bond forms before the path's start. DFT relaxed the hovering gas straight into that adduct.", "r²SCAN+rVV10": 0.07, "HSE06-D3(BJ)": 0.03, "rev-vdW-DF2": 0.08, "RPBE": 0.04, "ωB97M-V": -0.05}, {"member": "Si", "note": "O* + SiF₄ → O–SiF₃* + F*. Si goes to a bridging O that isn't bonded to that Zn atom. The Si–O bond is already made at the path's start, so its saddle is only a later part's, and an earlier one may lie higher. Its own record lists a doubt.", "r²SCAN+rVV10": 0.48, "HSE06-D3(BJ)": 0.55, "rev-vdW-DF2": 0.42, "RPBE": 0.37, "ωB97M-V": 0.47}, {"member": "Ti", "note": "O* + TiF₄ → O–TiF₃* + F*. Ti goes to a bridging O that isn't bonded to that Zn atom. The Ti–O bond is already made at the path's start, and its forming may have a barrier. The ligand lands beside the reacting atom. Its own record lists a doubt. Its saddle is very loose, or another motion's.", "r²SCAN+rVV10": 0.91, "HSE06-D3(BJ)": 0.83, "rev-vdW-DF2": 0.83, "RPBE": 0.66, "ωB97M-V": 0.91}], "agreement": {"margin": 0.03, "all methods but RPBE": {"on_each_member's_sign": {"agree": 4, "disagree": 1}, "on_each_pair's_order": {"agree": 9, "disagree": 1}}, "all methods": {"on_each_member's_sign": {"agree": 4, "disagree": 1}, "on_each_pair's_order": {"agree": 9, "disagree": 1}}, "HSE06-D3(BJ) against r²SCAN+rVV10": {"on_each_member's_sign": {"agree": 4, "disagree": 0, "too_close_to_tell": 1}, "on_each_pair's_order": {"agree": 9, "disagree": 1}, "mean_difference": 0.088, "mean_absolute_difference_as_percent_of_the_mean_size": 15.6, "mean_absolute_difference_in_changes_between_members_as_percent_of_their_mean_size": 22.8}, "rev-vdW-DF2 against r²SCAN+rVV10": {"on_each_member's_sign": {"agree": 5, "disagree": 0}, "on_each_pair's_order": {"agree": 10, "disagree": 0}, "mean_difference": -0.064, "mean_absolute_difference_as_percent_of_the_mean_size": 7.8, "mean_absolute_difference_in_changes_between_members_as_percent_of_their_mean_size": 6.5}, "ωB97M-V against r²SCAN+rVV10": {"on_each_member's_sign": {"agree": 4, "disagree": 1}, "on_each_pair's_order": {"agree": 10, "disagree": 0}, "mean_difference": 0.03, "mean_absolute_difference_as_percent_of_the_mean_size": 10.3, "mean_absolute_difference_in_changes_between_members_as_percent_of_their_mean_size": 18.7}, "RPBE against r²SCAN+rVV10": {"on_each_member's_sign": {"agree": 5, "disagree": 0}, "on_each_pair's_order": {"agree": 9, "disagree": 1}, "mean_difference": -0.05, "mean_absolute_difference_as_percent_of_the_mean_size": 13.0, "mean_absolute_difference_in_changes_between_members_as_percent_of_their_mean_size": 19.7}}}, {"quantity": "the largest rise on the whole way from the reactants to the products, any desorption included, in eV", "methods_and_checks": ["A model of a step in thermal atomic layer etching. Materials and reagents are varied systematically, so this pair needn't be a known or workable etch. A star marks what is bound to the surface. Each gas is the one written molecule, though some would condense or form dimers, as those of Al and Ga do strongly. Plane-wave PAW DFT on slabs in the DFT code, with no zero-point terms. A learned potential proposed the structures, r²SCAN+rVV10 converged them, and any other method is a single point on those. This sort of step hasn't been checked against measurements on surfaces. RPBE has no dispersion term, so can put a state that dispersion binds, as it does a large adsorbed molecule, far too high. The methods' agreement is therefore also counted without it. A search with twice the effort and another seed led DFT to a highest saddle or a product over 0.1 eV lower in 8 of 28 repeated cases (by up to 1.19 eV), and to another sort of outcome in 3. On bare oxides alone, it found a lower one in 4 of 7. Products in which the halogen has also taken the site of one of the surface's O weren't sought, so the series leave out the few that turned up. "], "members": [{"member": "C", "note": "O* + CF₄ → O–CF₃* + F*. C goes to a bridging O of the same Zn atom.", "r²SCAN+rVV10": 2.16, "HSE06-D3(BJ)": 2.52, "rev-vdW-DF2": 2.03, "RPBE": 2.5, "ωB97M-V": 2.46}, {"member": "Ge", "note": "O* + GeF₄ → O–GeF₃* + F*. Ge goes to a bridging O that isn't bonded to that Zn atom. The Ge–O bond is already made at the path's start, so its saddle is only a later part's, and an earlier one may lie higher. Its own record lists a doubt.", "r²SCAN+rVV10": 0.75, "HSE06-D3(BJ)": 0.88, "rev-vdW-DF2": 0.69, "RPBE": 0.73, "ωB97M-V": 0.73}, {"member": "S", "note": "O* + SF₄ → O–SF₃* + F*. S goes to a bridging O that isn't bonded to that Zn atom. The S–O bond forms before the path's start. DFT relaxed the hovering gas straight into that adduct.", "r²SCAN+rVV10": 0.07, "HSE06-D3(BJ)": 0.03, "rev-vdW-DF2": 0.08, "RPBE": 0.04, "ωB97M-V": 0.0}, {"member": "Si", "note": "O* + SiF₄ → O–SiF₃* + F*. Si goes to a bridging O that isn't bonded to that Zn atom. The Si–O bond is already made at the path's start, so its saddle is only a later part's, and an earlier one may lie higher. Its own record lists a doubt.", "r²SCAN+rVV10": 0.48, "HSE06-D3(BJ)": 0.55, "rev-vdW-DF2": 0.42, "RPBE": 0.37, "ωB97M-V": 0.47}, {"member": "Ti", "note": "O* + TiF₄ → O–TiF₃* + F*. Ti goes to a bridging O that isn't bonded to that Zn atom. The Ti–O bond is already made at the path's start, and its forming may have a barrier. The ligand lands beside the reacting atom. Its own record lists a doubt. Its saddle is very loose, or another motion's.", "r²SCAN+rVV10": 0.91, "HSE06-D3(BJ)": 0.83, "rev-vdW-DF2": 0.83, "RPBE": 0.66, "ωB97M-V": 0.91}], "agreement": {"margin": 0.03, "all methods but RPBE": {"on_each_member's_sign": {"agree": 4, "disagree": 0, "too_close_to_tell": 1}, "on_each_pair's_order": {"agree": 9, "disagree": 1}}, "all methods": {"on_each_member's_sign": {"agree": 4, "disagree": 0, "too_close_to_tell": 1}, "on_each_pair's_order": {"agree": 9, "disagree": 1}}, "HSE06-D3(BJ) against r²SCAN+rVV10": {"on_each_member's_sign": {"agree": 4, "disagree": 0, "too_close_to_tell": 1}, "on_each_pair's_order": {"agree": 9, "disagree": 1}, "mean_difference": 0.088, "mean_absolute_difference_as_percent_of_the_mean_size": 15.6, "mean_absolute_difference_in_changes_between_members_as_percent_of_their_mean_size": 22.8}, "rev-vdW-DF2 against r²SCAN+rVV10": {"on_each_member's_sign": {"agree": 5, "disagree": 0}, "on_each_pair's_order": {"agree": 10, "disagree": 0}, "mean_difference": -0.064, "mean_absolute_difference_as_percent_of_the_mean_size": 7.8, "mean_absolute_difference_in_changes_between_members_as_percent_of_their_mean_size": 6.5}, "ωB97M-V against r²SCAN+rVV10": {"on_each_member's_sign": {"agree": 4, "disagree": 0, "too_close_to_tell": 1}, "on_each_pair's_order": {"agree": 10, "disagree": 0}, "mean_difference": 0.04, "mean_absolute_difference_as_percent_of_the_mean_size": 9.2, "mean_absolute_difference_in_changes_between_members_as_percent_of_their_mean_size": 16.5}, "RPBE against r²SCAN+rVV10": {"on_each_member's_sign": {"agree": 5, "disagree": 0}, "on_each_pair's_order": {"agree": 9, "disagree": 1}, "mean_difference": -0.014, "mean_absolute_difference_as_percent_of_the_mean_size": 17.2, "mean_absolute_difference_in_changes_between_members_as_percent_of_their_mean_size": 27.5}}}, {"quantity": "the saddle's energy from the gas, in eV", "methods_and_checks": ["A model of a step in thermal atomic layer etching. Materials and reagents are varied systematically, so this pair needn't be a known or workable etch. A star marks what is bound to the surface. Each gas is the one written molecule, though some would condense or form dimers, as those of Al and Ga do strongly. Plane-wave PAW DFT on slabs in the DFT code, with no zero-point terms. A learned potential proposed the structures, r²SCAN+rVV10 converged them, and any other method is a single point on those. This sort of step hasn't been checked against measurements on surfaces. RPBE has no dispersion term, so can put a state that dispersion binds, as it does a large adsorbed molecule, far too high. The methods' agreement is therefore also counted without it. A search with twice the effort and another seed led DFT to a highest saddle or a product over 0.1 eV lower in 8 of 28 repeated cases (by up to 1.19 eV), and to another sort of outcome in 3. On bare oxides alone, it found a lower one in 4 of 7. Products in which the halogen has also taken the site of one of the surface's O weren't sought, so the series leave out the few that turned up. "], "members": [{"member": "C", "note": "O* + CF₄ → O–CF₃* + F*. C goes to a bridging O of the same Zn atom.", "r²SCAN+rVV10": 1.82, "HSE06-D3(BJ)": 2.3, "rev-vdW-DF2": 1.83, "RPBE": 2.5, "ωB97M-V": 2.15}, {"member": "Ge", "note": "O* + GeF₄ → O–GeF₃* + F*. Ge goes to a bridging O that isn't bonded to that Zn atom. The Ge–O bond is already made at the path's start, so its saddle is only a later part's, and an earlier one may lie higher. Its own record lists a doubt.", "r²SCAN+rVV10": -1.83, "HSE06-D3(BJ)": -1.64, "rev-vdW-DF2": -1.44, "RPBE": -0.59, "ωB97M-V": -1.87}, {"member": "S", "note": "O* + SF₄ → O–SF₃* + F*. S goes to a bridging O that isn't bonded to that Zn atom. The S–O bond forms before the path's start. DFT relaxed the hovering gas straight into that adduct.", "r²SCAN+rVV10": -1.42, "HSE06-D3(BJ)": -1.24, "rev-vdW-DF2": -1.19, "RPBE": -0.42, "ωB97M-V": -1.35}, {"member": "Si", "note": "O* + SiF₄ → O–SiF₃* + F*. Si goes to a bridging O that isn't bonded to that Zn atom. The Si–O bond is already made at the path's start, so its saddle is only a later part's, and an earlier one may lie higher. Its own record lists a doubt.", "r²SCAN+rVV10": -1.43, "HSE06-D3(BJ)": -1.37, "rev-vdW-DF2": -1.09, "RPBE": -0.36, "ωB97M-V": -1.52}, {"member": "Ti", "note": "O* + TiF₄ → O–TiF₃* + F*. Ti goes to a bridging O that isn't bonded to that Zn atom. The Ti–O bond is already made at the path's start, and its forming may have a barrier. The ligand lands beside the reacting atom. Its own record lists a doubt. Its saddle is very loose, or another motion's.", "r²SCAN+rVV10": -1.57, "HSE06-D3(BJ)": -1.47, "rev-vdW-DF2": -1.02, "RPBE": -0.08, "ωB97M-V": -1.55}], "agreement": {"margin": 0.03, "all methods but RPBE": {"on_each_member's_sign": {"agree": 5, "disagree": 0}, "on_each_pair's_order": {"agree": 7, "disagree": 3}}, "all methods": {"on_each_member's_sign": {"agree": 5, "disagree": 0}, "on_each_pair's_order": {"agree": 7, "disagree": 3}}, "HSE06-D3(BJ) against r²SCAN+rVV10": {"on_each_member's_sign": {"agree": 5, "disagree": 0}, "on_each_pair's_order": {"agree": 9, "disagree": 0, "too_close_to_tell": 1}, "mean_difference": 0.202, "mean_absolute_difference_as_percent_of_the_mean_size": 12.5, "mean_absolute_difference_in_changes_between_members_as_percent_of_their_mean_size": 12.5}, "rev-vdW-DF2 against r²SCAN+rVV10": {"on_each_member's_sign": {"agree": 5, "disagree": 0}, "on_each_pair's_order": {"agree": 7, "disagree": 2, "too_close_to_tell": 1}, "mean_difference": 0.304, "mean_absolute_difference_as_percent_of_the_mean_size": 18.8, "mean_absolute_difference_in_changes_between_members_as_percent_of_their_mean_size": 16.6}, "ωB97M-V against r²SCAN+rVV10": {"on_each_member's_sign": {"agree": 5, "disagree": 0}, "on_each_pair's_order": {"agree": 8, "disagree": 0, "too_close_to_tell": 2}, "mean_difference": 0.058, "mean_absolute_difference_as_percent_of_the_mean_size": 6.8, "mean_absolute_difference_in_changes_between_members_as_percent_of_their_mean_size": 12.8}, "RPBE against r²SCAN+rVV10": {"on_each_member's_sign": {"agree": 5, "disagree": 0}, "on_each_pair's_order": {"agree": 7, "disagree": 2, "too_close_to_tell": 1}, "mean_difference": 1.1, "mean_absolute_difference_as_percent_of_the_mean_size": 67.9, "mean_absolute_difference_in_changes_between_members_as_percent_of_their_mean_size": 25.0}}}, {"quantity": "the adsorption energy, in eV", "methods_and_checks": ["A model of a step in thermal atomic layer etching. Materials and reagents are varied systematically, so this pair needn't be a known or workable etch. A star marks what is bound to the surface. Each gas is the one written molecule, though some would condense or form dimers, as those of Al and Ga do strongly. Plane-wave PAW DFT on slabs in the DFT code, with no zero-point terms. A learned potential proposed the structures, r²SCAN+rVV10 converged them, and any other method is a single point on those. This sort of step hasn't been checked against measurements on surfaces. RPBE has no dispersion term, so can put a state that dispersion binds, as it does a large adsorbed molecule, far too high. The methods' agreement is therefore also counted without it. A search with twice the effort and another seed led DFT to a highest saddle or a product over 0.1 eV lower in 8 of 28 repeated cases (by up to 1.19 eV), and to another sort of outcome in 3. On bare oxides alone, it found a lower one in 4 of 7. Products in which the halogen has also taken the site of one of the surface's O weren't sought, so the series leave out the few that turned up. "], "members": [{"member": "C", "note": "O* + CF₄ → O–CF₃* + F*.", "r²SCAN+rVV10": -0.34, "HSE06-D3(BJ)": -0.23, "rev-vdW-DF2": -0.2, "RPBE": 0.18, "ωB97M-V": -0.31}, {"member": "Ge", "note": "O* + GeF₄ → O–GeF₃* + F*. The gas is bound as an adduct, by its Ge to the surface's O. Its own record lists a doubt.", "r²SCAN+rVV10": -2.58, "HSE06-D3(BJ)": -2.52, "rev-vdW-DF2": -2.13, "RPBE": -1.32, "ωB97M-V": -2.6}, {"member": "S", "note": "O* + SF₄ → O–SF₃* + F*. The gas is bound as an adduct, by its S to the surface's O.", "r²SCAN+rVV10": -1.49, "HSE06-D3(BJ)": -1.27, "rev-vdW-DF2": -1.27, "RPBE": -0.46, "ωB97M-V": -1.3}, {"member": "Si", "note": "O* + SiF₄ → O–SiF₃* + F*. The gas is bound as an adduct, by its Si to the surface's O. Its own record lists a doubt.", "r²SCAN+rVV10": -1.91, "HSE06-D3(BJ)": -1.92, "rev-vdW-DF2": -1.51, "RPBE": -0.73, "ωB97M-V": -1.99}, {"member": "Ti", "note": "O* + TiF₄ → O–TiF₃* + F*. The gas is bound as an adduct, by its Ti to the surface's O. The ligand lands beside the reacting atom. Its own record lists a doubt.", "r²SCAN+rVV10": -2.48, "HSE06-D3(BJ)": -2.31, "rev-vdW-DF2": -1.85, "RPBE": -0.74, "ωB97M-V": -2.46}], "agreement": {"margin": 0.03, "all methods but RPBE": {"on_each_member's_sign": {"agree": 5, "disagree": 0}, "on_each_pair's_order": {"agree": 10, "disagree": 0}}, "all methods": {"on_each_member's_sign": {"agree": 4, "disagree": 1}, "on_each_pair's_order": {"agree": 9, "disagree": 0, "too_close_to_tell": 1}}, "HSE06-D3(BJ) against r²SCAN+rVV10": {"on_each_member's_sign": {"agree": 5, "disagree": 0}, "on_each_pair's_order": {"agree": 10, "disagree": 0}, "mean_difference": 0.11, "mean_absolute_difference_as_percent_of_the_mean_size": 6.5, "mean_absolute_difference_in_changes_between_members_as_percent_of_their_mean_size": 10.4}, "rev-vdW-DF2 against r²SCAN+rVV10": {"on_each_member's_sign": {"agree": 5, "disagree": 0}, "on_each_pair's_order": {"agree": 10, "disagree": 0}, "mean_difference": 0.368, "mean_absolute_difference_as_percent_of_the_mean_size": 20.9, "mean_absolute_difference_in_changes_between_members_as_percent_of_their_mean_size": 22.1}, "ωB97M-V against r²SCAN+rVV10": {"on_each_member's_sign": {"agree": 5, "disagree": 0}, "on_each_pair's_order": {"agree": 10, "disagree": 0}, "mean_difference": 0.028, "mean_absolute_difference_as_percent_of_the_mean_size": 3.9, "mean_absolute_difference_in_changes_between_members_as_percent_of_their_mean_size": 10.8}, "RPBE against r²SCAN+rVV10": {"on_each_member's_sign": {"agree": 4, "disagree": 1}, "on_each_pair's_order": {"agree": 9, "disagree": 0, "too_close_to_tell": 1}, "mean_difference": 1.15, "mean_absolute_difference_as_percent_of_the_mean_size": 65.1, "mean_absolute_difference_in_changes_between_members_as_percent_of_their_mean_size": 48.8}}}, {"quantity": "the reaction energy, in eV", "methods_and_checks": ["A model of a step in thermal atomic layer etching. Materials and reagents are varied systematically, so this pair needn't be a known or workable etch. A star marks what is bound to the surface. Each gas is the one written molecule, though some would condense or form dimers, as those of Al and Ga do strongly. Plane-wave PAW DFT on slabs in the DFT code, with no zero-point terms. A learned potential proposed the structures, r²SCAN+rVV10 converged them, and any other method is a single point on those. This sort of step hasn't been checked against measurements on surfaces. RPBE has no dispersion term, so can put a state that dispersion binds, as it does a large adsorbed molecule, far too high. The methods' agreement is therefore also counted without it. A search with twice the effort and another seed led DFT to a highest saddle or a product over 0.1 eV lower in 8 of 28 repeated cases (by up to 1.19 eV), and to another sort of outcome in 3. On bare oxides alone, it found a lower one in 4 of 7. Products in which the halogen has also taken the site of one of the surface's O weren't sought, so the series leave out the few that turned up. "], "members": [{"member": "C", "note": "O* + CF₄ → O–CF₃* + F*.", "r²SCAN+rVV10": -1.7, "HSE06-D3(BJ)": -1.47, "rev-vdW-DF2": -1.42, "RPBE": -0.79, "ωB97M-V": -1.78}, {"member": "Ge", "note": "O* + GeF₄ → O–GeF₃* + F*. It's to the product of this one path. Its own record lists a doubt.", "r²SCAN+rVV10": -2.31, "HSE06-D3(BJ)": -2.07, "rev-vdW-DF2": -1.85, "RPBE": -0.94, "ωB97M-V": -2.35}, {"member": "S", "note": "O* + SF₄ → O–SF₃* + F*. It's to the product of this one path. ", "r²SCAN+rVV10": -1.47, "HSE06-D3(BJ)": -1.31, "rev-vdW-DF2": -1.21, "RPBE": -0.48, "ωB97M-V": -1.47}, {"member": "Si", "note": "O* + SiF₄ → O–SiF₃* + F*. Its own record lists a doubt.", "r²SCAN+rVV10": -1.45, "HSE06-D3(BJ)": -1.38, "rev-vdW-DF2": -1.12, "RPBE": -0.44, "ωB97M-V": -1.53}, {"member": "Ti", "note": "O* + TiF₄ → O–TiF₃* + F*. The ligand lands beside the reacting atom. In its lowest product the halogen has also taken the site of an O, so its value isn't this step's alone."}], "agreement": {"margin": 0.03, "all methods but RPBE": {"on_each_member's_sign": {"agree": 4, "disagree": 0}, "on_each_pair's_order": {"agree": 5, "disagree": 1}}, "all methods": {"on_each_member's_sign": {"agree": 4, "disagree": 0}, "on_each_pair's_order": {"agree": 5, "disagree": 1}}, "HSE06-D3(BJ) against r²SCAN+rVV10": {"on_each_member's_sign": {"agree": 4, "disagree": 0}, "on_each_pair's_order": {"agree": 5, "disagree": 0, "too_close_to_tell": 1}, "mean_difference": 0.175, "mean_absolute_difference_as_percent_of_the_mean_size": 10.1, "mean_absolute_difference_in_changes_between_members_as_percent_of_their_mean_size": 20.6}, "rev-vdW-DF2 against r²SCAN+rVV10": {"on_each_member's_sign": {"agree": 4, "disagree": 0}, "on_each_pair's_order": {"agree": 5, "disagree": 0, "too_close_to_tell": 1}, "mean_difference": 0.332, "mean_absolute_difference_as_percent_of_the_mean_size": 19.2, "mean_absolute_difference_in_changes_between_members_as_percent_of_their_mean_size": 23.1}, "ωB97M-V against r²SCAN+rVV10": {"on_each_member's_sign": {"agree": 4, "disagree": 0}, "on_each_pair's_order": {"agree": 5, "disagree": 0, "too_close_to_tell": 1}, "mean_difference": -0.05, "mean_absolute_difference_as_percent_of_the_mean_size": 2.9, "mean_absolute_difference_in_changes_between_members_as_percent_of_their_mean_size": 10.0}, "RPBE against r²SCAN+rVV10": {"on_each_member's_sign": {"agree": 4, "disagree": 0}, "on_each_pair's_order": {"agree": 5, "disagree": 0, "too_close_to_tell": 1}, "mean_difference": 1.07, "mean_absolute_difference_as_percent_of_the_mean_size": 61.8, "mean_absolute_difference_in_changes_between_members_as_percent_of_their_mean_size": 49.8}}}]}